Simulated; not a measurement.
{"guest": "N", "face": "γ-TiAl(110)", "about": "N on the face and between the atoms under it. That bears on whether it gathers at the face of a growing film of TiAl, or is buried in it. The face was cut from the crystal with a = 2.81, c = 4.06 Å, with Al outermost. Its indices are those of the usual four-atom cell, whose a is √2 times that one. In r²SCAN+rVV10 a thinner clean slab has a lower magnetic state, which isn't used.", "coverage": "7 N atoms in the cell, or 10.2 on each nm²", "method": "Plane-wave PAW DFT in VASP 6.6.1, with its usual datasets at 450 eV. rev-vdW-DF2 made the structures, from the proposals of the learned potential PET-MAD. RPBE, BEEF-vdW and r²SCAN+rVV10 are single points on those, with all lengths scaled to each one's own lattice. The face is an ideal one, in a small cell with no other defect, and energies are electronic unless they say otherwise. The slab is Al30Ti24, 11.2 Å thick with its lowest 18 atoms held, in a cell of 0.68 nm² by 24.7 Å. Its k-mesh is 3×3 for structures and 4×4 shifted for energies, which are extrapolated from a Gaussian smearing of 0.2 eV, and have a dipole correction. The slab's runs have no spin, and each state was tested for a magnet from one start in rev-vdW-DF2. Against rev-vdW-DF2's, lengths are +1.2% in RPBE, +0.4% in BEEF-vdW, +0.0% in r²SCAN+rVV10. A depth is measured from the surface that a ball of radius 4 Å traces as it rolls over the film's nuclei. An atom is on the face where that is negative, shallow down to 2.15 Å, and deep from there to 4.3 Å.", "search": "PET-MAD relaxed 64 layers on the lone atom's sites, and DFT 2 of them.", "outcome": "No layer was found that both stays on the face as separate atoms and leaves the film's atoms on their sites, so no guest was taken under. In rev-vdW-DF2 the starts ended 1 with one of the layer's guests under the face and 1 with one of the film's atoms moved by over 1.5 Å. In the lowest, the guests' depths are -0.2, 0.2, 0.3, 0.3, 0.8, 0.8 and 0.9 Å, and a film atom has moved by 1.0 Å.", "run_times": ["rev-vdW-DF2 single points on a crystal at several volumes in VASP (2 atoms): 267 s on 16 vCPUs (Intel Xeon).", "RPBE single points on a crystal at several volumes in VASP (2 atoms): 44 s on 16 vCPUs (AMD EPYC).", "BEEF-vdW single points on a crystal at several volumes in VASP (2 atoms): 256 s on 16 vCPUs (Intel Xeon).", "r²SCAN+rVV10 single points on a crystal at several volumes in VASP (2 atoms): 143 s on 16 vCPUs (AMD EPYC).", "a search with the learned potential PET-MAD, 2 runs (54 to 61 atoms): 42 to 469 s each on 16 vCPUs (AMD EPYC).", "rev-vdW-DF2 relaxation of a slab in VASP, with the learned potential PET-MAD choosing the steps, 4 runs (54 to 61 atoms): 562 to 8,246 s each on 16 vCPUs (AMD EPYC, Intel Xeon).", "rev-vdW-DF2 single point on a slab in VASP, with Bader's charges by critic2 (54 atoms): 651 s on 16 vCPUs (AMD EPYC).", "RPBE, BEEF-vdW and r²SCAN+rVV10 single points on a slab in VASP (54 atoms): 2,292 s on 16 vCPUs (AMD EPYC).", "rev-vdW-DF2 test for spin in VASP (54 atoms): 1,442 s on 16 vCPUs (AMD EPYC).", "rev-vdW-DF2 relaxation of a molecule, and its single points in four functionals, in VASP, 2 runs (2 to 4 atoms): 132 to 197 s each on 16 vCPUs (AMD EPYC, Intel Xeon)."]}